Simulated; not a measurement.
{"formula": "Sr4EuCl10", "space_group": "I4/mmm", "property": "effective masses", "method": {"name": "r²SCAN+rVV10 without spin–orbit coupling or phonons, as the bare bands' conductivity masses, averaged over each edge's carriers at 300 K", "program": "The DFT code and BoltzTraP2 26.3.1", "known_error": "We have no test on magnets or on bands as narrow as its holes', whose masses depend strongly on the functional, and whose real carriers often hop as small polarons."}, "notes": ["A carrier's mass is the harmonic mean over directions.", "The distance to the next band is the least at one k-point, among the states within 0.1 eV of the edge.", "A density-of-states mass is that of one band with both spins which would hold as many carriers.", "Spin–orbit coupling on its heavy atoms can change the masses markedly.", "The moments are held in their order, which a real crystal may have lost at 300 K. Another order, even of nearly the same energy, can halve or double a heavy mass.", "Values are capped at 50 mₑ. A heavier mass is only rough, and the interpolation's noise can make it far too light.", "r²SCAN+rVV10 puts europium's filled 4f states too high, so the holes here may be theirs where a real crystal's aren't.", "Coordinates of k are in the reciprocal axes of the conventional cell.", "The remaining notes are on the crystal's structure and ground state.", "r²SCAN can make the volume of a compound of divalent Eu 5% too small.", "r²SCAN puts europium's filled 4f states too high, so the real gap may be much wider than r²SCAN's.", "r²SCAN+rVV10 can choose the wrong magnetic order, or give one to a crystal that really has none."], "caution": "Some of these results are doubtful; see the notes after them.", "values": {"electron_mass_mₑ": 0.96, "electron_masses_by_direction_mₑ": {"in the ab plane": 0.66, "along c": 8.8}, "electron_density_of_states_mass_mₑ": 0.7, "effective_density_of_conduction_states_at_300_K_per_cm3": 1.5e+19, "conduction_bottom_at": "zone-boundary point k = (0, 0, 1)", "distance_to_the_next_conduction_band_of_its_spin_eV": 0.07, "distance_to_the_conduction_bottom_of_the_other_spin_eV": 0.24, "hole_mass_mₑ": "over 50", "hole_masses_by_direction_mₑ": {"in the ab plane": "over 50", "along c": "over 50"}, "hole_density_of_states_mass_mₑ": 10, "effective_density_of_valence_states_at_300_K_per_cm3": 8.4e+20, "valence_top_at": "zone-boundary point k = (0.5, 0.5, 0)", "distance_to_the_next_valence_band_of_its_spin_eV": 0.03, "distance_to_the_valence_top_of_the_other_spin_eV": "over 3"}, "structure": {"cell": {"a": 4.907, "c": 34.7}, "sites": [["Sr", "4e", 0, 0, 0.1999], ["Sr", "4e", 0, 0, 0.4004], ["Eu", "2a", 0, 0, 0], ["Cl", "4d", 0, 0.5, 0.25], ["Cl", "8g", 0, 0.5, 0.0495], ["Cl", "8g", 0, 0.5, 0.1498]], "relaxed_in": "r²SCAN+rVV10", "starting_structure": "a guess, made by putting other elements into another crystal's structure, and relaxing or resizing it with learned potentials"}, "ground_state": {"method": "r²SCAN+rVV10", "program": "dft", "energy_above_hull_meV_per_atom": 12, "magnetic_order": "ferromagnetic", "kind_of_order_is_decided_in_this_method": false}, "notes_on_the_results": {"notes": ["Holes, whose edge lies at the zone-boundary point k = (0.5, 0.5, 0): 67 mₑ in the ab plane and over 100000 along c, with a harmonic mean of 100. Their density-of-states mass, that of one band with both spins which would hold as many carriers as all their valleys do, is 10.4 mₑ. At the edge's own wavevector, the next band of its spin lies 0.10 eV lower. Among the states within 0.1 eV of the edge, that vertical distance falls to about 0.03 eV. The other spin's edge lies about 4.08 eV lower.", "HSE06 puts the conduction bottom at Γ, so the electrons' masses may differ from these.", "The gap of these bands, 1.58 eV, is well under HSE06's, 3.86, so their edges may be other states than the real ones, or have other shapes.", "The remaining notes are on the crystal's structure and ground state.", "The magnetic order is undecided, since the lowest states are too close to rank with confidence."]}, "run_times": {"this_property": ["r²SCAN+rVV10 single point with band energies, 6 runs (15 atoms, 128 k-points, spin-polarised): from 6 s (bands at 1 k-point) to 93 s (bands at 320 k-points) on 16 vCPUs, summing to 3.5 min.", "BoltzTraP2, band interpolation and Boltzmann transport (15 atoms, 13 bands, 154 irreducible k-points): 5 s on 4 vCPUs (Intel Xeon).", "Together these used 57 vCPU-minutes."]}}